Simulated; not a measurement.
{"material": "Cmc2₁ Mg₂PN₃(100) on P-3m1 CaCd₂Sb₂(10-11)", "family": "junctions of semiconductors and insulators", "design": {"substrate": "CaCd2Sb2", "film": "Mg2PN3", "fit": 1}, "method": "One abrupt interface between two stoichiometric slabs in vacuum, at 0 K, with the film strained to the substrate. Indices are on the axes of each space group's standard setting. Each crystal was relaxed beforehand in r²SCAN+rVV10 in VASP. The learned potential PET-MAD ranked its faces and endings, and with D3 chose the arrangement, and but for magnetic metals and some other magnets set the film's thinning and inner displacements and each slab's far face, which DFT holds as they are. r²SCAN+rVV10 in our DFT code (PAW, 480 eV, dipole correction) relaxed up to 6 Å on each side of the interface, and the same atoms of each slab alone, for up to three pairs of endings. The values are those of the pair with the highest work of separation less the cost of its two cuts, which is the potential's less what the bare slabs gain in DFT. Band edges are those of the unstrained bulk crystals in HSE06, plus any spin–orbit shift from r²SCAN in VASP, lined up by the atoms' potentials in each slab's middle, and followed to the interface along any field there.", "check_against_measurements": {"summary": "The valence offsets were compared with published measurements on 103 pairs, whatever face was measured, and the conduction offsets on 40, many of them derived from measured gaps. They were 0.91 and 0.93 eV off (root mean square). Half of the valence offsets were within 0.38 eV, but 19 missed by over 1 eV, and the worst by 3.9 eV. Sorted afterwards, those with a face that is said to be made neutral by a partly filled plane, or with a warning of a field, did no better than predicting no change, and those with a gap of over 6 eV were about 1.2 eV off. The work and the dipole are unchecked. About a fifth of the library was added after this comparison: most of its magnets, ordered alloys and semimetals, every crystal of over 24 atoms, and those with Pr, Nd or a noble gas.", "properties": {"valence offset": {"bar": "missed, with a mean error in a change of 0.92 eV, against a bar of 0.35 and 1.76 for predicting no change", "least_change_taken_as_resolved": "0.95 eV"}, "conduction offset": {"bar": "missed, with a mean error in a change of 0.70 eV, against a bar of 0.35 and 1.42 for predicting no change", "least_change_taken_as_resolved": "0.95 eV"}}}, "warnings": ["Nothing tests how far the two crystals would react in time, or whether this interface could be grown. Other faces, endings or oxygen contents can give very different values."], "substrate": {"formula": "CaCd2Sb2", "space_group": "P-3m1", "lattice_lengths_A": [4.666, 4.666, 7.579], "face": "(10-11)", "cells_in_the_ending": 1, "outer_planes_before_relaxing": "Cd, Sb at 0.7 Å, Ca at 1.1 Å, Sb at 1.4 Å", "on_the_relaxed_bare_face": "each element's outermost atom lies at a depth of 0.0 Å for Cd, 0.0 Å for Sb and 0.6 Å for Ca", "hse06_gap_eV": 0.58, "r2scan_rvv10_gap_without_spin_orbit_coupling_eV": 0.54, "spin_orbit_coupling_included": true, "bare_ionisation_energy_eV": 3.86, "bare_electron_affinity_eV": 3.28}, "film": {"formula": "Mg2PN3", "space_group": "Cmc2_1", "lattice_lengths_A": [9.699, 5.637, 4.687], "face": "(100)", "cells_in_the_ending": 1, "outer_planes_before_relaxing": "Mg₂N₂, P₂N₂ at 1.6 Å, Mg₂N₂ at 3.1 Å", "on_the_relaxed_bare_face": "each element's outermost atom lies at a depth of 0.0 Å for Mg, 0.1 Å for N and 1.4 Å for P", "note": "The lattice lengths are the unstrained crystal's, and the bare levels the strained film's.", "hse06_gap_eV": 5.15, "r2scan_rvv10_gap_without_spin_orbit_coupling_eV": 4.32, "spin_orbit_coupling_included": false, "bare_ionisation_energy_eV": 4.54, "bare_electron_affinity_eV": -0.61}, "fit": "3 cells of Mg₂PN₃(100) on 2 of CaCd₂Sb₂(10-11), with [001] along [1-210], in 80.1 Å² and 214 atoms; the film is strained by +1.6% and −0.4% in the plane and −0.4% along its normal", "values": {"valence_offset_eV": -1.63, "conduction_offset_eV": 2.94, "work_of_separation_J_per_m2": 0.75, "shortest_distance_across_A": 2.28, "interface_dipole_eV": -0.96, "alignment": "straddling (type I), with the lower conduction edge in CaCd₂Sb₂ and the higher valence edge in CaCd₂Sb₂"}, "standard_errors": {}, "definitions": {"valence_offset_eV": "The film's valence edge less the substrate's.", "conduction_offset_eV": "The film's conduction edge less the substrate's.", "work_of_separation_J_per_m2": "The energy to part the interface into two relaxed slabs, with the film still strained.", "shortest_distance_across_A": "The shortest distance between an atom of the substrate and one of the film.", "interface_dipole_eV": "How far joining raises the film's levels against the substrate's, from where a common vacuum level puts them."}, "search": ["the learned potential PET-MAD, with D3's dispersion, relaxed 32 placings, and has a work of separation of 0.75 J/m² for this one", "CaCd₂Sb₂ ends, before relaxing and in one cell of its face, in Cd, Sb at 0.7 Å, Ca at 1.1 Å, Sb at 1.4 Å", "Mg₂PN₃ ends, before relaxing and in one cell of its face, in Mg₂N₂, P₂N₂ at 1.6 Å, Mg₂N₂ at 3.1 Å"], "other_endings": [], "bonding": "shortest distance across 2.28 Å (N–Cd, the film's atom first); contacts within 1.17 times their covalent radii and 0.7 Å of both atoms' shortest: N–Cd 2.5 per nm² at 2.28–2.30 Å, Mg–Sb 3.7 per nm² at 3.02–3.13 Å, Mg–Ca 2.5 per nm² at 3.52–3.69 Å", "structure": {"cell_A": [[4.666, 0.0, 0.0], [0.0, 17.178, 0.0], [0.0, 0.0, 56.0]], "symbols": "Cd Sb Ca Sb Cd Cd Sb Ca Sb Cd Cd Sb Ca Sb Cd Cd Sb Ca Sb Cd Cd Sb Ca Sb Cd Cd Sb Ca Sb Cd Cd Sb Ca Sb Cd Cd Sb Ca Sb Cd Cd Sb Ca Sb Cd Cd Sb Ca Sb Cd Cd Sb Ca Sb Cd Cd Sb Ca Sb Cd Cd Sb Ca Sb Cd Cd Sb Ca Sb Cd Mg Mg N N P P N N N N Mg Mg Mg Mg N N P P N N N N Mg Mg Mg Mg N N P P N N N N Mg Mg Mg Mg N N P P N N N N Mg Mg Mg Mg N N P P N N N N Mg Mg Mg Mg N N P P N N N N Mg Mg Mg Mg N N P P N N N N Mg Mg Mg Mg N N P P N N N N Mg Mg Mg Mg N N P P N N N N Mg Mg Mg Mg N N P P N N N N Mg Mg Mg Mg N N P P N N N N Mg Mg Mg Mg N N P P N N N N Mg Mg", "substrate_atoms": 70, "positions_from_the_learned_potential_A": [[4.66, 2.03, 6.75], [2.33, 3.58, 6.86], [4.66, 5.71, 7.43], [2.33, 7.91, 7.47], [2.33, 0.67, 8.47], [2.34, 3.91, 9.71], [0.0, 5.42, 10.56], [2.33, 7.67, 10.83], [2.33, 1.3, 11.22], [0.0, 2.83, 11.93], [4.67, 5.83, 13.38], [2.33, 7.36, 14.09], [2.33, 0.98, 14.44], [4.67, 3.2, 14.78], [2.33, 4.73, 15.5], [2.33, 7.73, 16.95], [2.33, 0.67, 17.66], [4.67, 2.89, 18.01], [2.33, 5.1, 18.35], [0.0, 6.63, 19.06], [2.33, 1.04, 20.51], [0.0, 2.57, 21.23], [2.33, 4.79, 21.57], [4.67, 7.0, 21.92], [2.33, 8.53, 22.63], [4.67, 2.94, 24.08], [2.33, 4.46, 24.76], [0.0, 6.65, 25.19], [4.66, 0.28, 25.44], [2.33, 1.83, 26.14], [2.34, 4.81, 27.59], [0.0, 6.26, 28.57], [0.0, 16.87, 28.5], [2.33, 2.04, 28.96], [0.02, 3.66, 29.61], [2.33, 10.62, 6.75], [4.66, 12.17, 6.86], [2.33, 14.3, 7.43], [4.66, 16.5, 7.47], [4.66, 9.26, 8.47], [0.0, 12.5, 9.71], [2.33, 14.01, 10.56], [4.67, 16.26, 10.83], [4.67, 9.89, 11.22], [2.33, 11.42, 11.93], [2.33, 14.42, 13.38], [0.0, 15.95, 14.09], [4.67, 9.57, 14.44], [2.33, 11.79, 14.78], [0.0, 13.32, 15.5], [4.67, 16.32, 16.95], [0.0, 9.26, 17.66], [2.33, 11.47, 18.01], [4.67, 13.69, 18.35], [2.33, 15.22, 19.06], [4.67, 9.63, 20.51], [2.33, 11.16, 21.23], [4.67, 13.38, 21.57], [2.33, 15.59, 21.92], [0.0, 17.12, 22.63], [2.33, 11.53, 24.08], [4.66, 13.0, 24.81], [2.33, 15.19, 25.21], [2.33, 8.93, 25.44], [0.01, 10.42, 26.37], [0.0, 13.26, 27.66], [2.33, 14.74, 28.56], [2.34, 8.38, 28.4], [0.01, 10.51, 29.28], [2.35, 12.06, 29.71], [2.45, 11.74, 49.25], [0.12, 9.89, 49.25], [4.55, 11.92, 49.15], [2.22, 9.72, 49.15], [2.53, 8.9, 47.79], [0.19, 12.73, 47.79], [4.19, 8.56, 47.77], [1.86, 13.07, 47.77], [2.2, 9.7, 46.41], [4.53, 11.93, 46.41], [0.07, 9.86, 46.18], [2.4, 11.77, 46.18], [2.41, 8.9, 44.51], [0.07, 12.72, 44.52], [4.53, 9.06, 44.29], [2.2, 12.57, 44.29], [2.52, 11.74, 42.94], [0.19, 9.88, 42.94], [4.18, 11.43, 42.94], [1.85, 10.2, 42.94], [2.2, 12.57, 41.58], [4.53, 9.06, 41.58], [0.07, 12.72, 41.36], [2.41, 8.91, 41.36], [2.41, 11.77, 39.68], [0.07, 9.86, 39.69], [4.53, 11.92, 39.46], [2.2, 9.71, 39.46], [2.52, 8.88, 38.11], [0.19, 12.75, 38.11], [4.18, 8.57, 38.11], [1.85, 13.06, 38.11], [2.2, 9.71, 36.75], [4.53, 11.92, 36.75], [0.08, 9.88, 36.56], [2.41, 11.76, 36.54], [2.4, 8.93, 34.87], [0.07, 12.69, 34.85], [4.54, 9.13, 34.69], [2.2, 12.52, 34.63], [2.52, 11.75, 33.25], [0.17, 9.86, 33.26], [4.17, 11.42, 33.21], [1.84, 10.21, 33.22], [2.2, 12.68, 31.93], [4.51, 8.93, 32.0], [0.07, 12.84, 31.75], [2.44, 8.79, 31.88], [2.45, 6.02, 49.25], [0.12, 4.16, 49.25], [4.55, 6.19, 49.15], [2.22, 3.99, 49.15], [2.53, 3.17, 47.79], [0.19, 7.01, 47.79], [4.19, 2.84, 47.77], [1.86, 7.34, 47.77], [2.2, 3.97, 46.41], [4.53, 6.21, 46.41], [0.07, 4.14, 46.18], [2.4, 6.04, 46.18], [2.41, 3.18, 44.51], [0.07, 7.0, 44.52], [4.53, 3.33, 44.29], [2.2, 6.85, 44.29], [2.52, 6.02, 42.94], [0.19, 4.16, 42.94], [4.18, 5.7, 42.94], [1.85, 4.47, 42.94], [2.2, 6.84, 41.58], [4.53, 3.33, 41.58], [0.07, 7.0, 41.36], [2.41, 3.18, 41.36], [2.41, 6.04, 39.68], [0.07, 4.14, 39.69], [4.53, 6.19, 39.46], [2.2, 3.98, 39.46], [2.52, 3.16, 38.11], [0.19, 7.02, 38.11], [4.18, 2.84, 38.11], [1.85, 7.34, 38.11], [2.2, 3.98, 36.75], [4.53, 6.2, 36.75], [0.07, 4.14, 36.53], [2.4, 6.05, 36.5], [2.4, 3.18, 34.85], [0.06, 7.03, 34.8], [4.52, 3.36, 34.61], [2.21, 6.85, 34.58], [2.52, 6.03, 33.19], [0.2, 4.18, 33.25], [4.19, 5.7, 33.22], [1.86, 4.47, 33.25], [2.19, 6.79, 31.82], [4.52, 3.31, 31.91], [0.09, 6.92, 31.54], [2.41, 3.11, 31.75], [2.45, 0.29, 49.25], [0.12, 15.61, 49.25], [4.55, 0.46, 49.15], [2.22, 15.44, 49.15], [2.53, 14.62, 47.79], [0.19, 1.28, 47.79], [4.19, 14.29, 47.77], [1.86, 1.62, 47.77], [2.2, 15.42, 46.41], [4.53, 0.48, 46.41], [0.07, 15.59, 46.18], [2.4, 0.31, 46.18], [2.41, 14.63, 44.51], [0.07, 1.27, 44.52], [4.53, 14.78, 44.29], [2.2, 1.12, 44.29], [2.52, 0.29, 42.94], [0.19, 15.61, 42.94], [4.18, 17.16, 42.94], [1.85, 15.93, 42.94], [2.2, 1.12, 41.58], [4.53, 14.78, 41.58], [0.07, 1.27, 41.36], [2.41, 14.63, 41.36], [2.41, 0.32, 39.68], [0.07, 15.59, 39.69], [4.53, 0.47, 39.46], [2.2, 15.44, 39.46], [2.52, 14.61, 38.11], [0.19, 1.3, 38.11], [4.18, 14.29, 38.11], [1.85, 1.61, 38.11], [2.2, 15.43, 36.75], [4.53, 0.47, 36.75], [0.07, 15.58, 36.51], [2.41, 0.3, 36.56], [2.4, 14.59, 34.84], [0.08, 1.29, 34.9], [4.53, 14.74, 34.63], [2.19, 1.11, 34.72], [2.51, 0.28, 33.36], [0.19, 15.6, 33.28], [4.18, 17.15, 33.38], [1.85, 15.92, 33.33], [2.18, 1.1, 32.01], [4.53, 14.88, 31.88], [0.09, 1.26, 31.86], [2.4, 14.79, 31.61]], "relaxed_positions_A": [[4.66, 2.03, 6.75], [2.33, 3.58, 6.86], [4.66, 5.71, 7.43], [2.33, 7.91, 7.47], [2.33, 0.67, 8.47], [2.34, 3.91, 9.71], [0.0, 5.42, 10.56], [2.33, 7.67, 10.83], [2.33, 1.3, 11.22], [0.0, 2.83, 11.93], [4.67, 5.83, 13.38], [2.33, 7.36, 14.09], [2.33, 0.98, 14.44], [4.67, 3.2, 14.78], [2.33, 4.73, 15.5], [2.33, 7.73, 16.95], [2.33, 0.67, 17.66], [4.67, 2.89, 18.01], [2.33, 5.1, 18.35], [0.0, 6.63, 19.06], [2.33, 1.04, 20.51], [0.0, 2.57, 21.23], [2.33, 4.79, 21.57], [4.67, 7.0, 21.92], [2.33, 8.53, 22.63], [4.67, 2.94, 24.08], [2.33, 4.48, 24.75], [0.0, 6.66, 25.18], [4.67, 0.29, 25.45], [2.34, 1.86, 26.12], [2.35, 4.76, 27.61], [0.01, 6.24, 28.53], [0.02, 16.88, 28.53], [2.36, 2.04, 28.95], [0.04, 3.66, 29.67], [2.33, 10.62, 6.75], [4.66, 12.17, 6.86], [2.33, 14.3, 7.43], [4.66, 16.5, 7.47], [4.66, 9.26, 8.47], [0.0, 12.5, 9.71], [2.33, 14.01, 10.56], [4.67, 16.26, 10.83], [4.67, 9.89, 11.22], [2.33, 11.42, 11.93], [2.33, 14.42, 13.38], [0.0, 15.95, 14.09], [4.67, 9.57, 14.44], [2.33, 11.79, 14.78], [0.0, 13.32, 15.5], [4.67, 16.32, 16.95], [0.0, 9.26, 17.66], [2.33, 11.47, 18.01], [4.67, 13.69, 18.35], [2.33, 15.22, 19.06], [4.67, 9.63, 20.51], [2.33, 11.16, 21.23], [4.67, 13.38, 21.57], [2.33, 15.59, 21.92], [0.0, 17.12, 22.63], [2.33, 11.53, 24.08], [4.67, 13.04, 24.79], [2.34, 15.21, 25.22], [2.34, 8.92, 25.43], [0.01, 10.46, 26.28], [0.02, 13.24, 27.67], [2.34, 14.69, 28.57], [2.35, 8.37, 28.42], [0.02, 10.52, 29.17], [2.36, 11.99, 29.81], [2.44, 11.76, 49.29], [0.11, 9.9, 49.29], [4.55, 11.93, 49.19], [2.21, 9.73, 49.19], [2.52, 8.91, 47.83], [0.19, 12.75, 47.83], [4.19, 8.57, 47.81], [1.85, 13.08, 47.81], [2.2, 9.71, 46.45], [4.53, 11.95, 46.45], [0.07, 9.87, 46.22], [2.4, 11.78, 46.22], [2.4, 8.92, 44.55], [0.07, 12.74, 44.56], [4.53, 9.07, 44.33], [2.19, 12.58, 44.33], [2.52, 11.76, 42.98], [0.18, 9.9, 42.98], [4.18, 11.44, 42.98], [1.84, 10.21, 42.98], [2.19, 12.58, 41.62], [4.52, 9.07, 41.62], [0.07, 12.74, 41.4], [2.4, 8.92, 41.4], [2.4, 11.78, 39.73], [0.07, 9.87, 39.73], [4.53, 11.93, 39.5], [2.19, 9.72, 39.5], [2.52, 8.89, 38.15], [0.18, 12.76, 38.15], [4.18, 8.58, 38.15], [1.84, 13.08, 38.15], [2.19, 9.72, 36.79], [4.52, 11.93, 36.8], [0.07, 9.89, 36.59], [2.4, 11.77, 36.58], [2.39, 8.93, 34.91], [0.06, 12.7, 34.89], [4.53, 9.14, 34.71], [2.19, 12.53, 34.67], [2.52, 11.76, 33.29], [0.17, 9.87, 33.29], [4.17, 11.44, 33.24], [1.84, 10.22, 33.27], [2.19, 12.68, 31.97], [4.52, 8.95, 32.02], [0.06, 12.87, 31.81], [2.43, 8.81, 31.91], [2.44, 6.03, 49.29], [0.11, 4.18, 49.29], [4.55, 6.2, 49.19], [2.21, 4.0, 49.19], [2.52, 3.18, 47.83], [0.19, 7.02, 47.83], [4.19, 2.85, 47.81], [1.85, 7.36, 47.81], [2.2, 3.98, 46.45], [4.53, 6.22, 46.45], [0.07, 4.15, 46.22], [2.4, 6.05, 46.22], [2.4, 3.19, 44.55], [0.07, 7.01, 44.56], [4.53, 3.34, 44.33], [2.19, 6.86, 44.33], [2.52, 6.03, 42.98], [0.18, 4.17, 42.98], [4.18, 5.72, 42.98], [1.84, 4.49, 42.98], [2.19, 6.86, 41.62], [4.52, 3.35, 41.62], [0.07, 7.01, 41.4], [2.4, 3.19, 41.4], [2.4, 6.05, 39.73], [0.07, 4.15, 39.73], [4.53, 6.2, 39.5], [2.19, 4.0, 39.5], [2.52, 3.17, 38.15], [0.18, 7.03, 38.15], [4.18, 2.85, 38.15], [1.84, 7.35, 38.15], [2.19, 3.99, 36.79], [4.52, 6.21, 36.8], [0.06, 4.16, 36.57], [2.39, 6.06, 36.54], [2.39, 3.19, 34.89], [0.05, 7.04, 34.84], [4.52, 3.38, 34.64], [2.21, 6.85, 34.61], [2.52, 6.04, 33.22], [0.19, 4.19, 33.28], [4.19, 5.72, 33.24], [1.85, 4.48, 33.27], [2.19, 6.81, 31.85], [4.52, 3.31, 31.94], [0.08, 6.94, 31.59], [2.41, 3.1, 31.78], [2.44, 0.3, 49.29], [0.11, 15.63, 49.29], [4.55, 0.48, 49.19], [2.21, 15.45, 49.19], [2.52, 14.64, 47.83], [0.19, 1.29, 47.83], [4.19, 14.3, 47.81], [1.85, 1.63, 47.81], [2.2, 15.43, 46.45], [4.53, 0.49, 46.45], [0.07, 15.6, 46.22], [2.4, 0.33, 46.22], [2.4, 14.64, 44.55], [0.07, 1.28, 44.56], [4.53, 14.79, 44.33], [2.19, 1.13, 44.33], [2.52, 0.3, 42.98], [0.18, 15.62, 42.98], [4.18, 17.17, 42.98], [1.84, 15.94, 42.98], [2.19, 1.13, 41.62], [4.52, 14.8, 41.62], [0.07, 1.28, 41.4], [2.4, 14.64, 41.4], [2.4, 0.33, 39.73], [0.07, 15.6, 39.73], [4.53, 0.48, 39.5], [2.19, 15.45, 39.5], [2.52, 14.62, 38.15], [0.18, 1.31, 38.15], [4.18, 14.3, 38.15], [1.84, 1.62, 38.15], [2.19, 15.44, 36.79], [4.52, 0.48, 36.8], [0.06, 15.6, 36.55], [2.4, 0.31, 36.6], [2.39, 14.61, 34.88], [0.07, 1.31, 34.94], [4.52, 14.76, 34.66], [2.18, 1.13, 34.74], [2.51, 0.29, 33.38], [0.18, 15.62, 33.31], [4.17, 17.16, 33.41], [1.85, 15.93, 33.36], [2.18, 1.09, 32.03], [4.53, 14.91, 31.9], [0.08, 1.26, 31.88], [2.4, 14.8, 31.64]], "largest_force_eV_per_A": 0.071}, "run_times": ["structure search with the learned potential PET-MAD and D3 (214 atoms): 979 s on 16 vCPUs (AMD EPYC).", "r²SCAN+rVV10 potentials and edges of a bulk crystal in our DFT code, 2 runs (5 to 12 atoms): 4 to 14 s each on 16 vCPUs (AMD EPYC, Intel Xeon).", "HSE06 band edges of a bulk crystal in our DFT code, 2 runs (5 to 12 atoms): 7 to 14 s each on 16 vCPUs (AMD EPYC).", "r²SCAN+rVV10 relaxation of a slab in our DFT code, 3 runs (70 to 214 atoms): 172 to 1,171 s each on 16 vCPUs (Intel Xeon).", "r²SCAN+rVV10 single point of a slab in our DFT code, 3 runs (70 to 214 atoms): 94 to 643 s each on 16 vCPUs (Intel Xeon)."]}